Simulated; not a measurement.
{"title": "Ordered monolayers of R–COOH (R = undec-10-enyl) on bare monoclinic HfO₂(001)", "method": "Plane-wave PAW DFT in VASP 6.6.1, at 0 K with no vibrations. rev-vdW-DF2 relaxed the structures, and r²SCAN+rVV10, optB88-vdW and BEEF-vdW are single points on those. The three vdW-DFs use VASP's recommended PAW datasets at 500 eV, and r²SCAN+rVV10 harder ones at 600 eV. The single points have real-space projectors, a dipole correction and on a metal a finer mesh of k-points than the relaxations. Smearing is Gaussian, of 0.15 eV on a metal and otherwise 0.03, and energies are extrapolated to none. At each density, rigid molecules with extended chains were packed from random starts, the learned potential PET-MAD-S with D3 relaxed and varied the best of those, and DFT relaxed the lowest few. The free molecule is the lowest of up to four conformers, with its chain extended. A second search on the potential began from the lowest arrangements of the heads and their protons that it had found with ethyl tails.", "known_errors": "This kind of calculation missed our marks against measured monolayers, each of which was compared at its measured density, or else at the one with the lowest energy per molecule. For 33 layers the change of work function was off by 0.5 to 0.6 eV (69 to 87%, by the functional), mostly too negative, which is about as poor as guessing one value. Only 8 of those were measured from a clean face, and there rev-vdW-DF2 was off by 0.4 eV (56%). The tilts of 22 were off by 23° (109%), mostly too large. The thicknesses of 13 were off by 18%, and the densities of 18 by 19%, both mostly too small. The energies are unchecked. A second, harder search of 55 random layers found a packing over 0.1 eV lower for 3 of them, by up to 0.3 eV (16%). It moved their changes of work function, which depend strongly on the packing, by about 0.14 eV (12%) on average, and by up to 1.6 eV. Finer k-points moved 16 layers' energies by at most 0.02 eV (0.3% on average). The layer is a perfect crystal with at most three molecules in its cell, on a flat face. So small a cell can space the heads unevenly, which overstates a layer's crowding. A real layer has disordered chains, domains and pinholes, and may rebuild the face, as thiolates do on Cu, Ag and Au by binding adatoms. The search started from the stated form of the head, with acidic protons free to move, so another form may be lower. No barrier to forming the layer, or to its falling apart, was calculated. The energies leave out the entropy that a gas loses on binding, and any solvent, so they don't by themselves say which density forms. ", "face": {"name": "bare monoclinic HfO₂(001)", "made": "The slab was cut from the bulk crystal, with 4 trilayers, of which the lowest is held. Its back is bare and relaxed. It keeps the lattice constants of r²SCAN+rVV10, and was relaxed again in each layer's own cell.", "reference": "In some cells the clean face takes another form, which in rev-vdW-DF2 lowers its energy by 0.26 eV per nm², and changes its work function by +0.32 eV. The energies and changes of work function all count from that form, whose gain per area and vacuum level are from runs in one such cell."}, "molecule": {"formula": "C₁₂H₂₂O₂", "smiles": "OC(=O)CCCCCCCCCC=C", "R": "undec-10-enyl"}, "equation": "R–COOH → RCOO* + H*", "notation": "* marks what is on the face, and a negative energy is downhill from the clean face and the gas. The H* is on one of the face's anions. A tilt is from the face's normal, and the thickness runs from the clean face's highest atom to each molecule's highest, both other than H, and is averaged over the cell's molecules. The change of work function is that of the vacuum level over the face, against that under the slab. It leaves out band bending.", "layers": [{"molecules_per_nm²": 3.79, "area_per_molecule_Å²": 26.4, "molecules_in_the_cell": 1, "k_points": "3×3", "energy_of_the_equation_per_molecule_eV": {"rev-vdW-DF2": -3.11, "r²SCAN+rVV10": -3.4, "optB88-vdW": -3.6, "BEEF-vdW": -2.37}, "energy_per_area_in_rev-vdW-DF2_eV_per_nm²": -11.8, "change_of_work_function_eV": {"rev-vdW-DF2": -1.92, "r²SCAN+rVV10": -1.96, "optB88-vdW": -1.93, "BEEF-vdW": -1.88}, "tilt_of_each_tail_degrees": [48], "thickness_Å": 11.0, "gauche_bonds_within_the_cell's_tails": 0, "each_molecule's_bonds_to_the_face_Å": ["O–Hf 2.25, O–Hf 2.30, O–Hf 2.46"], "packings_relaxed_with_the_potential": 236, "DFT's_other_packings_above_it_eV_per_molecule": [0.01, 0.06], "notes_on_the_results": {"doubts": ["One of the face's O has moved by 0.8 Å under the layer, and the values include that change of the face."]}}, {"molecules_per_nm²": 2.53, "area_per_molecule_Å²": 39.6, "molecules_in_the_cell": 2, "k_points": "2×3", "energy_of_the_equation_per_molecule_eV": {"rev-vdW-DF2": -3.19, "r²SCAN+rVV10": -3.49, "optB88-vdW": -3.67, "BEEF-vdW": -2.62}, "energy_per_area_in_rev-vdW-DF2_eV_per_nm²": -8.1, "change_of_work_function_eV": {"rev-vdW-DF2": -1.8, "r²SCAN+rVV10": -1.82, "optB88-vdW": -1.8, "BEEF-vdW": -1.75}, "tilt_of_each_tail_degrees": [65, 62], "thickness_Å": 8.2, "gauche_bonds_within_the_cell's_tails": 0, "each_molecule's_bonds_to_the_face_Å": ["O–Hf 2.07, O–Hf 2.33", "O–Hf 2.08, O–Hf 2.26"], "packings_relaxed_with_the_potential": 431, "DFT's_other_packings_above_it_eV_per_molecule": [0.06, 0.07, 0.1, 0.27], "notes_on_the_results": {"doubts": ["One of the face's O has moved by 2.1 Å under the layer, and the values include that change of the face."]}}], "between_the_densities": {"molecules_per_nm²_with_the_lowest_energy_per_molecule": {"rev-vdW-DF2": 2.53, "r²SCAN+rVV10": 2.53, "optB88-vdW": 2.53, "BEEF-vdW": 2.53}, "one_density_is_within_0.05_eV_of_the_lowest_in_every_method": true, "energy_of_each_added_molecule_eV": {"from 2.53 to 3.79 per nm²": {"rev-vdW-DF2": -3.0, "r²SCAN+rVV10": -3.2, "optB88-vdW": -3.5, "BEEF-vdW": -1.9}}, "note": "An added molecule's energy is a small difference between two layers, which magnifies their errors several times."}, "structure_of_one_layer": {"molecules_per_nm²": 3.79, "cell_Å": [[5.089, 0.0, 0.0], [0.0, 5.184, 0.0], [0.0, 0.0, 48.0]], "atoms_Å": ["O 4.04 3.69 1.00 held", "O 1.29 1.03 1.26 held", "Hf 2.81 4.95 1.89 held", "Hf 0.11 2.40 2.10 held", "O 1.55 3.67 2.67 held", "O 3.63 1.30 3.00 held", "O 3.94 3.97 3.57", "O 0.87 1.61 4.00", "Hf 2.48 2.81 4.46", "Hf 4.75 0.22 4.83", "O 1.25 4.19 5.28", "O 3.18 1.31 5.75", "O 3.61 3.85 6.16", "O 0.43 0.96 6.69", "Hf 2.07 4.96 7.10", "Hf 4.31 2.38 7.47", "O 0.87 3.53 7.91", "O 2.77 1.31 8.39", "O 3.19 3.96 8.79", "O 0.00 1.59 9.31", "Hf 1.64 2.75 9.75", "Hf 3.94 0.18 10.12", "O 0.48 4.21 10.56", "O 2.14 0.97 10.89", "O 3.12 3.38 11.33", "C 3.95 2.74 12.11", "O 4.39 1.58 11.89", "C 4.37 3.46 13.37", "C 3.21 3.56 14.38", "C 2.69 2.20 14.85", "C 1.74 2.32 16.04", "C 1.17 0.99 16.52", "C 0.22 1.13 17.71", "C -0.36 -0.20 18.19", "C -1.32 -0.06 19.37", "C -1.91 -1.40 19.81", "C -2.93 -1.29 20.90", "C -2.97 -2.06 22.00", "H 4.71 4.47 13.10", "H 5.21 2.91 13.80", "H 2.39 4.15 13.93", "H 3.57 4.14 15.25", "H 2.18 1.68 14.01", "H 3.55 1.56 15.13", "H 2.28 2.80 16.88", "H 0.91 3.01 15.79", "H 2.00 0.31 16.79", "H 0.64 0.49 15.68", "H -0.61 1.81 17.43", "H 0.75 1.63 18.54", "H 0.47 -0.88 18.47", "H -0.88 -0.70 17.36", "H -2.14 0.63 19.10", "H -0.80 0.41 20.23", "H -1.10 -2.09 20.12", "H -2.38 -1.87 18.92", "H -3.69 -0.51 20.77", "H -2.23 -2.84 22.17", "H -3.75 -1.93 22.75", "H 1.44 0.24 10.88"]}, "run_times": ["rev-vdW-DF2 relaxation of a molecule in VASP, with the learned potential PET-MAD-S choosing the steps, 4 runs (36 atoms): 355 to 685 s each on 32 vCPUs (AMD EPYC, Intel Xeon).", "single points of a molecule in VASP, in rev-vdW-DF2, optB88-vdW, BEEF-vdW (36 atoms): 365 s on 32 vCPUs (AMD EPYC).", "single points of a molecule in VASP, in r²SCAN+rVV10 (36 atoms): 386 s on 32 vCPUs (AMD EPYC).", "search over packings with the learned potential PET-MAD-S and D3, 6 runs (35 to 60 atoms): 197 to 424 s each on 16 vCPUs (AMD EPYC, Intel Xeon).", "rev-vdW-DF2 relaxation in VASP, with the learned potential PET-MAD-S choosing the steps, 10 runs (60 to 144 atoms): 235 to 3,388 s each on 32 vCPUs (AMD EPYC).", "rev-vdW-DF2 relaxation in VASP, with the learned potential PET-MAD-S choosing the steps, 2 runs (24 atoms): 178 to 587 s each on 16 vCPUs (AMD EPYC).", "single points in VASP, in rev-vdW-DF2, optB88-vdW, BEEF-vdW, 3 runs (60 to 144 atoms): 262 to 1,543 s each on 32 vCPUs (AMD EPYC).", "single points in VASP, in r²SCAN+rVV10, 4 runs (24 to 144 atoms): 299 to 2,687 s each on 32 vCPUs (AMD EPYC).", "single points in VASP, in rev-vdW-DF2, with spin, 2 runs (60 to 144 atoms): 232 to 1,234 s each on 32 vCPUs (AMD EPYC, Intel Xeon).", "single points in VASP, in rev-vdW-DF2, optB88-vdW, BEEF-vdW (24 atoms): 341 s on 16 vCPUs (AMD EPYC).", "search over packings with the learned potential PET-MAD-S and D3, 7 runs (94 to 144 atoms): 722 to 1,891 s each on 32 vCPUs (AMD EPYC, Intel Xeon)."]}